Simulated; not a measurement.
{"material": "P6₃/m Nb₃S₄(10-10) on Pm-3m SrZrO₃(110)", "family": "metals on semiconductors and insulators", "design": {"substrate": "SrZrO3 Pm-3m", "film": "Nb3S4", "fit": 1}, "method": "One abrupt interface between two stoichiometric slabs in vacuum, at 0 K, with the film strained to the substrate. Indices are on the axes of each space group's standard setting. Each crystal was relaxed beforehand in r²SCAN+rVV10 in VASP. The learned potential PET-MAD ranked its faces and endings, and with D3 chose the arrangement, and but for magnetic metals and some other magnets set the film's thinning and inner displacements and each slab's far face, which DFT holds as they are. r²SCAN+rVV10 in our DFT code (PAW, 480 eV, dipole correction) relaxed up to 6 Å on each side of the interface, and the same atoms of each slab alone, for up to three pairs of endings. The values are those of the pair with the highest work of separation less the cost of its two cuts, which is the potential's less what the bare slabs gain in DFT. Band edges are those of the unstrained bulk crystals in HSE06, plus any spin–orbit shift from r²SCAN in VASP, lined up by the atoms' potentials in each slab's middle, and followed to the interface along any field there.", "check_against_measurements": {"summary": "The barriers were compared with published measurements on 249 pairs, whatever face was measured and with a pair's two barriers related by its measured gap, and were 0.45 eV off for electrons and 0.53 for holes (root mean square), with the largest misses on wide gaps. Their differences between two substrates under one metal beat predicting none, though for electrons only narrowly without the gaps of over 5 eV, but those between two metals on one substrate didn't: they were 0.44 eV off against 0.38, though 70% of those measured at 0.2 eV or more had the right sign. The works were compared with those of 62 pairs, mostly from liquid drops on ceramics or glass and then raised by 28% (the median by which the solid metals' calculated surface energies exceed their liquids' measured surface tensions), and were 0.76 J/m² too high on average, most of all on nitrides, SiC and diamond, and their differences were worse than predicting none (1.04 against 0.54 J/m²). The dipole is unchecked. Where two metals' barriers were calculated to differ by 0.65 eV or more, the measured difference was typically a third of that, so a ranking of metals is the calculation's, and may not hold in real contacts. The 25 electron barriers that were calculated at 0.6 eV or less, with 1.5 eV or more for holes, were 0.5 eV too low on average. About a fifth of the library was added after this comparison: most of its magnets, ordered alloys and semimetals, every crystal of over 24 atoms, and those with Pr, Nd or a noble gas. Eleven electron barriers with those metals, seven of them Cr's, were then 0.77 eV off, or 0.43 without Cr on BN, which was 2.2 eV too low. Three more were stopped unfinished.", "properties": {"electron barrier": {"bar": "missed, with an error in a change of substrate of 0.63 eV, against a bar of 0.40 and 1.31 for predicting no change", "least_change_taken_as_resolved": "0.65 eV"}, "hole barrier": {"bar": "missed, with an error in a change of substrate of 0.80 eV, against a bar of 0.40 and 1.71 for predicting no change", "least_change_taken_as_resolved": "0.8 eV"}}, "failed": {"a barrier's change between two metals on one substrate": "an error of 0.44 eV, against a bar of 0.40 and 0.38 for predicting no change", "work of separation": "an error in a change of 1.04 J/m², against a bar of 0.45 and 0.54 for predicting no change"}}, "known_limit": "Against measurements of liquid metals on crystals with a gap, this method's works of separation did worse than predicting no change. They are those of ideal, clean faces, and can be many times the measured ones, above all on diamond, SiC and nitrides.", "warnings": ["Nothing tests how far the two crystals would react in time, or whether this interface could be grown. Other faces, endings or oxygen contents can give very different values."], "caution": "Some of these results are doubtful; see the notes after them.", "substrate": {"formula": "SrZrO3", "space_group": "Pm-3m", "lattice_lengths_A": [4.14, 4.14, 4.14], "face": "(110)", "cells_in_the_ending": 1, "outer_planes_before_relaxing": "O, SrZrO at 1.5 Å, O₂ at 2.9 Å (the cut goes through a plane of O₂, and leaves it partly filled, with O)", "on_the_relaxed_bare_face": "each element's outermost atom lies at a depth of 0.0 Å for O, 0.9 Å for Sr and 0.9 Å for Zr", "hse06_gap_eV": 4.85, "r2scan_rvv10_gap_without_spin_orbit_coupling_eV": 3.9, "spin_orbit_coupling_included": true, "bare_ionisation_energy_eV": 7.03, "bare_electron_affinity_eV": 2.18}, "film": {"formula": "Nb3S4", "space_group": "P6_3/m", "lattice_lengths_A": [9.586, 9.586, 3.385], "face": "(10-10)", "cells_in_the_ending": 1, "outer_planes_before_relaxing": "Nb, S at 0.5 Å, S at 1.4 Å, Nb at 1.9 Å", "on_the_relaxed_bare_face": "each element's outermost atom lies at a depth of 0.0 Å for Nb and 0.2 Å for S", "note": "The lattice lengths are the unstrained crystal's, and the bare levels the strained film's.", "bare_work_function_eV": 3.64}, "fit": "3 cells of Nb₃S₄(10-10) on 4 of SrZrO₃(110), with [0001] along [1-12], in 96.9 Å² and 224 atoms; the film is strained by −0.1% and −0.3% in the plane and +0.3% along its normal", "values": {"electron_barrier_eV": 1.08, "hole_barrier_eV": 3.77, "work_of_separation_J_per_m2": 1.24, "shortest_distance_across_A": 1.93, "interface_dipole_eV": 0.37}, "standard_errors": {}, "definitions": {"electron_barrier_eV": "The substrate's conduction edge less the Fermi level.", "hole_barrier_eV": "The Fermi level less the substrate's valence edge.", "work_of_separation_J_per_m2": "The energy to part the interface into two relaxed slabs, with the film still strained.", "shortest_distance_across_A": "The shortest distance between an atom of the substrate and one of the film.", "interface_dipole_eV": "How far joining raises the film's levels against the substrate's, from where a common vacuum level puts them."}, "search": ["the learned potential PET-MAD, with D3's dispersion, relaxed 32 placings of 2 pairs of endings, and has a work of separation of 1.38 J/m² for this one", "SrZrO₃ ends, before relaxing and in one cell of its face, in O, SrZrO at 1.5 Å, O₂ at 2.9 Å (the cut goes through a plane of O₂, and leaves it partly filled, with O)", "Nb₃S₄ ends, before relaxing and in one cell of its face, in Nb, S at 0.5 Å, S at 1.4 Å, Nb at 1.9 Å"], "other_endings": ["in the same DFT with Nb₃S₄ ending in S, S₂ at 0.4 Å, Nb at 0.7 Å, Nb₂ at 1.8 Å, which ranks 0.23 J/m² behind: electron barrier 2.18 eV, hole barrier 2.67 eV, dipole +0.72 eV and work of separation 1.00 J/m², with a bare work function of 5.08 eV for Nb₃S₄ and Nb–O nearest across (its joined cell's furthest atom, of O, moved 2.47 Å; less sure, for a rearranged joined cell)"], "bonding": "shortest distance across 1.93 Å (Nb–O, the film's atom first); contacts within 1.17 times their covalent radii and 0.7 Å of both atoms' shortest: Nb–O 4.1 per nm² at 1.93–2.53 Å, S–Sr 4.1 per nm² at 2.98–3.40 Å, S–Zr 1.0 per nm² at 3.18 Å", "structure": {"cell_A": [[8.28, 5.855, 0.0], [-8.28, 5.855, 0.0], [0.0, 0.0, 50.4]], "symbols": "O Sr Zr O O O Sr Zr O O O Sr Zr O O O Sr Zr O O O Sr Zr O O O Sr Zr O O O Sr Zr O O O Sr Zr O O O Sr Zr O O O Sr Zr O O O Sr Zr O O O Sr Zr O O O Sr Zr O O O Sr Zr O O O Sr Zr O O O Sr Zr O O O Sr Zr O O O Sr Zr O O O Sr Zr O O O Sr Zr O O O Sr Zr O O O Sr Zr O O O Sr Zr O O O Sr Zr O O O Sr Zr O O O Sr Zr O O O Sr Zr O O O Sr Zr O O S S S Nb Nb Nb Nb S S S Nb S S Nb S S S Nb Nb Nb Nb S S S Nb S S Nb S S S Nb Nb Nb Nb S S S Nb S S Nb S S S Nb Nb Nb Nb S S S Nb S S Nb S S S Nb Nb Nb Nb S S S Nb S S Nb S S S Nb Nb Nb Nb S S S Nb S S Nb", "substrate_atoms": 140, "positions_from_the_learned_potential_A": [[6.21, 4.83, 7.16], [-4.14, 5.97, 8.02], [-2.07, 8.99, 8.07], [-4.14, 8.53, 7.87], [-2.07, 7.02, 9.23], [-2.07, 9.86, 9.83], [4.14, 3.08, 11.11], [-2.07, 5.89, 10.91], [-4.14, 5.76, 10.95], [-2.07, 10.25, 12.42], [-2.07, 7.32, 12.42], [-4.14, 5.85, 13.89], [-2.07, 8.78, 13.89], [-4.14, 8.78, 13.89], [-2.07, 7.32, 15.35], [-2.07, 10.25, 15.35], [-4.14, 8.78, 16.82], [-2.07, 5.85, 16.82], [-4.14, 5.85, 16.82], [6.21, 4.39, 18.28], [-2.07, 7.32, 18.28], [-4.14, 5.85, 19.74], [-2.07, 8.78, 19.74], [-4.14, 8.78, 19.74], [-2.07, 7.32, 21.21], [-2.07, 10.25, 21.21], [4.12, 2.96, 22.42], [-2.03, 5.84, 22.65], [-4.12, 6.09, 22.66], [-2.19, 9.78, 23.76], [-1.81, 6.93, 24.45], [-4.09, 5.88, 25.33], [-1.94, 8.74, 25.45], [-3.98, 8.48, 25.97], [-1.51, 10.53, 26.25], [2.07, 4.83, 7.16], [0.0, 0.12, 8.02], [2.07, 3.13, 8.07], [0.0, 2.68, 7.87], [-6.21, 7.02, 9.23], [2.07, 4.01, 9.83], [-0.0, 3.08, 11.11], [-6.21, 5.89, 10.91], [0.0, 11.62, 10.95], [2.07, 4.39, 12.42], [-6.21, 7.32, 12.42], [0.0, 0.0, 13.89], [2.07, 2.93, 13.89], [0.0, 2.93, 13.89], [2.07, 1.46, 15.35], [2.07, 4.39, 15.35], [-0.0, 2.93, 16.82], [-6.21, 5.85, 16.82], [0.0, 0.0, 16.82], [2.07, 4.39, 18.28], [2.07, 1.46, 18.28], [0.0, 0.0, 19.74], [2.07, 2.93, 19.74], [-0.0, 2.93, 19.74], [2.07, 1.46, 21.21], [2.07, 4.39, 21.21], [0.1, 3.04, 22.51], [-6.18, 5.9, 22.69], [-0.0, 11.66, 22.8], [2.29, 3.98, 23.76], [-6.15, 7.13, 24.36], [0.07, 0.41, 25.43], [2.03, 3.19, 25.56], [-0.06, 3.04, 25.26], [2.07, 4.97, 26.25], [-6.21, 4.83, 7.16], [0.0, 5.97, 8.02], [2.07, 8.99, 8.07], [0.0, 8.53, 7.87], [2.07, 7.02, 9.23], [2.07, 9.86, 9.83], [-0.0, 8.93, 11.11], [2.07, 5.89, 10.91], [0.0, 5.76, 10.95], [2.07, 10.25, 12.42], [2.07, 7.32, 12.42], [0.0, 5.85, 13.89], [2.07, 8.78, 13.89], [0.0, 8.78, 13.89], [2.07, 7.32, 15.35], [2.07, 10.25, 15.35], [-0.0, 8.78, 16.82], [2.07, 5.85, 16.82], [0.0, 5.85, 16.82], [-6.21, 4.39, 18.28], [2.07, 7.32, 18.28], [0.0, 5.85, 19.74], [2.07, 8.78, 19.74], [-0.0, 8.78, 19.74], [2.07, 7.32, 21.21], [2.07, 10.25, 21.21], [0.07, 8.88, 22.43], [2.06, 5.84, 22.75], [-0.0, 5.6, 22.55], [2.23, 9.97, 23.89], [1.72, 7.29, 24.19], [-0.14, 5.88, 26.24], [2.07, 8.82, 25.51], [0.1, 8.44, 26.29], [-6.21, 4.9, 26.43], [-2.07, 4.83, 7.16], [4.14, 5.97, 8.02], [-2.07, 3.13, 8.07], [4.14, 8.53, 7.87], [6.21, 7.02, 9.23], [-2.07, 4.01, 9.83], [-4.14, 3.08, 11.11], [6.21, 5.89, 10.91], [4.14, 5.76, 10.95], [-2.07, 4.39, 12.42], [6.21, 7.32, 12.42], [4.14, 5.85, 13.89], [-2.07, 2.93, 13.89], [4.14, 8.78, 13.89], [6.21, 7.32, 15.35], [-2.07, 4.39, 15.35], [4.14, 8.78, 16.82], [6.21, 5.85, 16.82], [4.14, 5.85, 16.82], [-2.07, 4.39, 18.28], [6.21, 7.32, 18.28], [4.14, 5.85, 19.74], [-2.07, 2.93, 19.74], [4.14, 8.78, 19.74], [6.21, 7.32, 21.21], [-2.07, 4.39, 21.21], [4.08, 8.72, 22.43], [6.16, 5.84, 22.74], [4.12, 5.98, 22.58], [-2.56, 4.09, 23.85], [6.14, 6.97, 24.49], [4.42, 5.81, 26.27], [-2.2, 3.09, 25.49], [4.0, 8.35, 25.89], [-2.22, 4.67, 26.57], [-4.79, 3.97, 43.24], [-5.12, 7.37, 42.96], [1.13, 4.38, 42.74], [0.75, 1.99, 42.32], [-3.03, 4.41, 41.62], [-5.74, 5.32, 41.45], [1.54, 3.81, 40.32], [1.2, 1.36, 40.06], [-0.96, 4.41, 40.06], [-3.99, 5.77, 39.79], [-2.77, 4.04, 38.23], [1.4, 4.0, 37.76], [-4.8, 3.99, 36.83], [-0.63, 3.95, 36.36], [0.64, 2.17, 34.91], [-2.39, 3.51, 34.52], [-4.52, 6.55, 34.41], [-4.88, 4.12, 34.2], [2.4, 2.59, 33.25], [-0.29, 3.47, 33.01], [-4.02, 5.85, 32.09], [-4.39, 3.43, 31.85], [-6.53, 6.44, 31.73], [1.47, 3.88, 31.35], [2.71, 2.13, 29.9], [-4.07, 6.01, 29.45], [0.87, 1.9, 28.18], [-6.08, 5.73, 28.18], [0.73, 7.88, 43.24], [0.4, 11.27, 42.96], [-1.63, 2.42, 42.74], [6.27, 5.89, 42.32], [2.49, 8.32, 41.62], [-0.23, 9.23, 41.45], [-1.22, 1.85, 40.32], [6.72, 5.26, 40.06], [4.56, 8.31, 40.06], [1.53, 9.67, 39.79], [2.75, 7.94, 38.23], [-1.36, 2.05, 37.76], [0.72, 7.89, 36.83], [4.89, 7.85, 36.36], [6.16, 6.07, 34.91], [3.13, 7.42, 34.52], [1.0, 10.45, 34.41], [0.64, 8.03, 34.2], [-0.35, 0.65, 33.25], [5.26, 7.38, 33.0], [1.49, 9.73, 32.09], [1.12, 7.31, 31.86], [-0.99, 10.35, 31.75], [-1.24, 1.95, 31.34], [0.01, 0.16, 29.85], [1.32, 9.76, 29.45], [6.19, 6.04, 28.65], [-0.8, 9.84, 28.04], [-2.03, 5.92, 43.24], [-2.36, 9.32, 42.96], [3.89, 6.33, 42.74], [3.51, 3.94, 42.32], [-0.27, 6.36, 41.62], [-2.98, 7.28, 41.45], [4.3, 5.76, 40.32], [3.96, 3.31, 40.06], [1.8, 6.36, 40.06], [-1.23, 7.72, 39.79], [-0.01, 5.99, 38.23], [4.16, 5.95, 37.76], [-2.04, 5.94, 36.83], [2.13, 5.9, 36.36], [3.4, 4.12, 34.91], [0.37, 5.46, 34.52], [-1.76, 8.5, 34.41], [-2.12, 6.07, 34.2], [5.17, 4.55, 33.26], [2.46, 5.4, 33.01], [-1.28, 7.79, 32.08], [-1.63, 5.38, 31.86], [-3.77, 8.39, 31.76], [4.24, 5.85, 31.38], [5.5, 4.06, 29.94], [-1.43, 7.88, 29.35], [3.45, 4.1, 28.65], [-3.53, 7.99, 28.08]], "relaxed_positions_A": [[6.21, 4.83, 7.16], [-4.14, 5.97, 8.02], [-2.07, 8.99, 8.07], [-4.14, 8.53, 7.87], [-2.07, 7.02, 9.23], [-2.07, 9.86, 9.83], [4.14, 3.08, 11.11], [-2.07, 5.89, 10.91], [-4.14, 5.76, 10.95], [-2.07, 10.25, 12.42], [-2.07, 7.32, 12.42], [-4.14, 5.85, 13.89], [-2.07, 8.78, 13.89], [-4.14, 8.78, 13.89], [-2.07, 7.32, 15.35], [-2.07, 10.25, 15.35], [-4.14, 8.78, 16.82], [-2.07, 5.85, 16.82], [-4.14, 5.85, 16.82], [6.21, 4.39, 18.28], [-2.07, 7.32, 18.28], [-4.14, 5.85, 19.74], [-2.07, 8.78, 19.74], [-4.14, 8.78, 19.74], [-2.07, 7.32, 21.21], [-2.07, 10.25, 21.21], [4.12, 2.95, 22.45], [-2.03, 5.83, 22.67], [-4.12, 6.13, 22.64], [-2.18, 9.79, 23.76], [-1.84, 6.93, 24.45], [-4.12, 5.89, 25.29], [-1.95, 8.72, 25.44], [-4.0, 8.51, 25.93], [-1.45, 10.51, 26.25], [2.07, 4.83, 7.16], [0.0, 0.12, 8.02], [2.07, 3.13, 8.07], [0.0, 2.68, 7.87], [-6.21, 7.02, 9.23], [2.07, 4.01, 9.83], [-0.0, 3.08, 11.11], [-6.21, 5.89, 10.91], [0.0, 11.62, 10.95], [2.07, 4.39, 12.42], [-6.21, 7.32, 12.42], [0.0, 0.0, 13.89], [2.07, 2.93, 13.89], [0.0, 2.93, 13.89], [2.07, 1.46, 15.35], [2.07, 4.39, 15.35], [0.0, 2.93, 16.82], [-6.21, 5.85, 16.82], [0.0, 0.0, 16.82], [2.07, 4.39, 18.28], [2.07, 1.46, 18.28], [0.0, 0.0, 19.74], [2.07, 2.93, 19.74], [0.0, 2.93, 19.74], [2.07, 1.46, 21.21], [2.07, 4.39, 21.21], [0.09, 3.03, 22.56], [-6.19, 5.9, 22.71], [-0.0, 11.69, 22.79], [2.28, 4.01, 23.77], [-6.17, 7.18, 24.34], [0.06, 0.45, 25.44], [2.02, 3.26, 25.59], [-0.07, 3.04, 25.29], [2.0, 5.08, 26.21], [-6.21, 4.83, 7.16], [0.0, 5.97, 8.02], [2.07, 8.99, 8.07], [0.0, 8.53, 7.87], [2.07, 7.02, 9.23], [2.07, 9.86, 9.83], [-0.0, 8.93, 11.11], [2.07, 5.89, 10.91], [0.0, 5.76, 10.95], [2.07, 10.25, 12.42], [2.07, 7.32, 12.42], [0.0, 5.85, 13.89], [2.07, 8.78, 13.89], [0.0, 8.78, 13.89], [2.07, 7.32, 15.35], [2.07, 10.25, 15.35], [0.0, 8.78, 16.82], [2.07, 5.85, 16.82], [0.0, 5.85, 16.82], [-6.21, 4.39, 18.28], [2.07, 7.32, 18.28], [0.0, 5.85, 19.74], [2.07, 8.78, 19.74], [0.0, 8.78, 19.74], [2.07, 7.32, 21.21], [2.07, 10.25, 21.21], [0.08, 8.81, 22.45], [2.05, 5.84, 22.76], [0.0, 5.68, 22.49], [2.31, 10.06, 23.94], [1.84, 7.45, 24.02], [-0.19, 5.91, 26.8], [2.08, 8.82, 25.51], [0.12, 8.38, 26.21], [-6.26, 4.91, 26.43], [-2.07, 4.83, 7.16], [4.14, 5.97, 8.02], [-2.07, 3.13, 8.07], [4.14, 8.53, 7.87], [6.21, 7.02, 9.23], [-2.07, 4.01, 9.83], [-4.14, 3.08, 11.11], [6.21, 5.89, 10.91], [4.14, 5.76, 10.95], [-2.07, 4.39, 12.42], [6.21, 7.32, 12.42], [4.14, 5.85, 13.89], [-2.07, 2.93, 13.89], [4.14, 8.78, 13.89], [6.21, 7.32, 15.35], [-2.07, 4.39, 15.35], [4.14, 8.78, 16.82], [6.21, 5.85, 16.82], [4.14, 5.85, 16.82], [-2.07, 4.39, 18.28], [6.21, 7.32, 18.28], [4.14, 5.85, 19.74], [-2.07, 2.93, 19.74], [4.14, 8.78, 19.74], [6.21, 7.32, 21.21], [-2.07, 4.39, 21.21], [4.03, 8.66, 22.5], [6.16, 5.83, 22.75], [4.12, 5.96, 22.55], [-2.56, 4.09, 23.85], [6.12, 6.99, 24.48], [4.45, 5.81, 26.25], [-2.19, 3.13, 25.51], [4.01, 8.35, 25.89], [-2.27, 4.74, 26.58], [-4.78, 3.94, 43.27], [-5.11, 7.33, 42.99], [1.14, 4.34, 42.77], [0.76, 1.95, 42.35], [-3.02, 4.38, 41.64], [-5.74, 5.29, 41.48], [1.55, 3.77, 40.34], [1.21, 1.32, 40.08], [-0.95, 4.37, 40.09], [-3.98, 5.73, 39.81], [-2.76, 4.01, 38.25], [1.41, 3.97, 37.79], [-4.79, 3.95, 36.85], [-0.62, 3.91, 36.39], [0.65, 2.14, 34.94], [-2.38, 3.48, 34.55], [-4.51, 6.51, 34.43], [-4.88, 4.09, 34.22], [2.41, 2.56, 33.29], [-0.29, 3.45, 33.05], [-4.02, 5.82, 32.12], [-4.4, 3.4, 31.86], [-6.53, 6.42, 31.75], [1.46, 3.87, 31.39], [2.72, 2.12, 29.91], [-4.11, 5.96, 29.48], [0.81, 1.94, 28.22], [-6.1, 5.75, 28.16], [0.74, 7.84, 43.27], [0.41, 11.24, 42.99], [-1.62, 2.39, 42.77], [6.28, 5.85, 42.35], [2.5, 8.28, 41.64], [-0.22, 9.19, 41.48], [-1.21, 1.82, 40.34], [6.73, 5.22, 40.08], [4.57, 8.27, 40.09], [1.54, 9.64, 39.81], [2.76, 7.91, 38.25], [-1.35, 2.02, 37.79], [0.73, 7.86, 36.85], [4.9, 7.81, 36.39], [6.17, 6.04, 34.94], [3.14, 7.38, 34.55], [1.01, 10.41, 34.43], [0.64, 7.99, 34.22], [-0.34, 0.6, 33.29], [5.25, 7.35, 33.03], [1.49, 9.71, 32.11], [1.11, 7.3, 31.87], [-1.0, 10.32, 31.75], [-1.25, 1.93, 31.38], [0.02, 0.15, 29.87], [1.36, 9.75, 29.45], [6.21, 6.05, 28.64], [-0.78, 9.86, 28.05], [-2.02, 5.89, 43.27], [-2.35, 9.29, 42.99], [3.9, 6.29, 42.77], [3.52, 3.9, 42.35], [-0.26, 6.33, 41.64], [-2.98, 7.24, 41.48], [4.31, 5.72, 40.34], [3.97, 3.27, 40.08], [1.81, 6.32, 40.09], [-1.22, 7.68, 39.81], [-0.0, 5.96, 38.25], [4.17, 5.92, 37.79], [-2.03, 5.9, 36.85], [2.14, 5.86, 36.39], [3.41, 4.09, 34.94], [0.38, 5.43, 34.55], [-1.75, 8.46, 34.43], [-2.12, 6.04, 34.22], [5.18, 4.51, 33.29], [2.47, 5.4, 33.04], [-1.29, 7.76, 32.1], [-1.64, 5.35, 31.87], [-3.77, 8.37, 31.77], [4.24, 5.82, 31.4], [5.5, 4.04, 29.89], [-1.41, 7.83, 29.34], [3.42, 4.08, 28.62], [-3.57, 7.92, 28.1]], "largest_force_eV_per_A": 0.033}, "notes_on_the_results": {"warnings": ["SrZrO₃'s bare levels, and so the dipole, are those of its partly filled plane, and may be far from a real surface's. So may the line-up, where the crystals hardly bond.", "The joined cell has rearranged, moving an atom of Sr in SrZrO₃ by 1.2 Å, and another search could end elsewhere."]}, "run_times": ["structure search with the learned potential PET-MAD and D3 (224 atoms): 1,000 s on 16 vCPUs (AMD EPYC).", "r²SCAN+rVV10 potentials and edges of a bulk crystal in our DFT code (5 atoms): 4 s on 16 vCPUs (AMD EPYC).", "HSE06 band edges of a bulk crystal in our DFT code (5 atoms): 7 s on 16 vCPUs (AMD EPYC).", "r²SCAN+rVV10 relaxation of a slab in our DFT code, 5 runs (84 to 224 atoms): 51 to 2,342 s each on 16 vCPUs (AMD EPYC).", "r²SCAN+rVV10 single point of a slab in our DFT code, 2 runs (224 atoms): 562 to 919 s each on 60 vCPUs (Intel Xeon).", "r²SCAN+rVV10 single point of a slab in our DFT code, 3 runs (84 to 140 atoms): 75 to 113 s each on 16 vCPUs (AMD EPYC)."]}